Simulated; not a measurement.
{"reaction": "NbHF4 + AlH3 → NbH2F3 + AlH2F", "what": "Exchange of ligands in the gas: F on Nb changes places with H on the Al of AlH3.", "about": "One reaction of two uncharged molecules in the gas. The first is a precursor for atomic layer or chemical vapour deposition, a fragment of one or the product of its earlier exchanges, and the other a co-reactant, etchant, by-product or radical that it may meet. Such reactions run where doses overlap, and are only analogues of those on a surface. The reaction was listed by rule, so the same pair may react faster in another way, and its molecules may never have been made. Each is taken as a monomer, though some, such as BH3 and many of Al's, dimerise. Formulas show which atoms are joined, and no multiple bonds.", "method": {"program": "PySCF 2.15.1, in Gaussian basis sets with density fitting. Elements beyond Kr have scalar-relativistic core potentials, and lighter ones no relativity.", "search": "The learned potential OrbMol-v2 searched each molecule's shapes, conformers and spins. It sought the path from random guesses with the bonds half made, and by drawing the free molecules together, and followed each saddle down on both sides. Isomers of one complex are taken to interconvert freely.", "structures": "The lowest few forms of each molecule and the lowest path's saddles were relaxed in ωB97X-D3(BJ), in def2-TZVP with def2-SVP on C and H. So were that path's intermediates, and the reactants' complex and the deepest one where the potential binds them by over 34 kJ/mol, in one whole spin. That functional also gave the harmonic vibrations (by finite differences), the dipoles, the Mayer bond orders and the Hirshfeld charges, whose free atoms are spherical, spin-restricted Hartree–Fock ones.", "energies": "Single points on those structures in def2-TZVPD, with no counterpoise correction. ωB97M-V is the main method, and each molecule has the spin that is lowest in it. Open shells are unrestricted, and so is a singlet saddle, pair's complex or molecule with a partly filled d shell, where ωB97X-D3(BJ) finds that lower. Those states were tested for stability only in that functional, from which the others start. The d⁰ molecules of Cr, Ru and Os were tested too, unless a doubt says otherwise, but are taken as open shells only where all four functionals prefer that by 8 kJ/mol or more, since exact exchange favours it. Other singlet molecules are restricted and untested. r²SCAN has no exact exchange, and usually puts barriers too low. Spin–orbit coupling is left out, but for the levels of free O, OH and halogen atoms, which are from separate first-order PBE0 runs in our DFT code.", "CCSD(T)": "On restricted Hartree–Fock orbitals with a frozen core, in def2-TZVPP, plus MP2's change on going to def2-QZVPP. It isn't extrapolated to a complete basis. Transition metals' outer s and p shells, and the d shells of Ga to Br and In to I, are correlated in these valence bases with no counterpoise correction, which overbinds their saddles and complexes (by up to 26 kJ/mol, or 39%, in a few tests in MP2).", "thermal_terms": "Ideal gases at 1 bar, of rigid rotors with unscaled harmonic vibrations, each in one conformer. The entropy of modes under about 100 cm⁻¹ is damped by Grimme's formula. All the methods share these terms.", "rates": "Transition-state theory from the free reactants over each saddle, with Eckart's tunnelling. That is in series with their meeting, as hard spheres 5 Å across, and with the products' parting, by detailed balance with such a meeting (or for a single product, with its falling apart at kT/h). They're forward rates, in the limit of high pressure, with any complex in a steady state. An error of 10 kJ/mol changes one eightfold at 300 °C. The shared entropies' error can be tenfold too, and isn't in the spread."}, "known_errors": ["Against measurements on small molecules, ωB97M-V missed three of our five marks. Its reaction enthalpies are off by 7 kJ/mol on average (8%) in 27 cases with no transition metal, which passed, and by 20 (24%) in 14 with one, which missed. Its 16 rates of abstraction are off threefold on average, which passed. Its 12 other rates are off twentyfold, and their changes between like cases by 106%, which missed. The worst are its only two of transition metals: Ti(NMe2)4 with NH3 is ten million times too slow, for no known reason, and Fe(CO)4 with H2, which changes spin, 20,000 times too fast. Its 20 activation energies are off by 7 kJ/mol (42%), which missed. In that order CCSD(T), which lacks that Ti case, is off by 6%, 16%, elevenfold, eightfold and 21%. Four more cases have no calculated rate. Nearly all the rates are of silanes and germanes, and none is of Mo, W, Ru, Rh or Ir, nor of an exchange between centres, a silylation, an addition to an oxo or a transfer of O.", "In 47 random cases with a rate, most of them small, a separate search from other random starts gave one over ten times higher in 1 (2%), by 300,000 times, and over ten times lower in 2.", "DFT refines only the potential's lowest saddle for a stage, unless that fails. "], "molecules": {"NbHF4": {"spin": "singlet", "reacting_bonds": ["Nb–F 1.86 Å, order 0.95"], "charges_e": ["Nb +1.05"], "dipole_D": 0.09, "symmetry_number": 2}, "AlH3": {"spin": "singlet", "reacting_bonds": ["Al–H 1.59 Å, order 0.95"], "charges_e": ["Al +0.49"], "dipole_D": 0.0, "symmetry_number": 6}, "NbH2F3": {"spin": "singlet", "reacting_bonds": ["Nb–H 1.73 Å, order 0.98"], "charges_e": ["Nb +0.95"], "dipole_D": 0.02, "symmetry_number": 2}, "AlH2F": {"spin": "singlet", "reacting_bonds": ["Al–F 1.66 Å, order 1.08"], "charges_e": ["Al +0.61"], "dipole_D": 1.37, "symmetry_number": 2}}, "reaction_enthalpy_at_298_K_kJ_mol": {"ωB97M-V": -15.2, "PW6B95-D3(BJ)": -15.6, "PBE0-D3(BJ)": -12.0, "r²SCAN-D4": -6.9, "CCSD(T)": -17.9, "range": "11.0 kJ/mol, 81% of their mean size", "signs": "agree"}, "of_which_zero_point_kJ_mol": 4.9, "reaction_entropy_at_298_K_J_mol_K": 13.8, "ωB97M-V_reaction_free_energy_at_1_bar_kJ_mol": {"100 °C": -20.3, "200 °C": -21.6, "300 °C": -22.8, "400 °C": -24.0}, "paths": [{"whole_spin": "singlet", "tries": 64, "path": "The lowest found. A lower one may exist.", "stages": [{"no_barrier": "On the potential the free reactants can fall together into the products' complex with no barrier. ωB97X-D3(BJ) single points at 19 places on that approach, from +1 to -134 kJ/mol over those molecules in their lowest spins, show none over 4 kJ/mol, though one between two of them wouldn't show, and that functional and basis tend to bind more than ωB97M-V does."}], "lowest_complexes_found": [{"what": "the products' complex", "enthalpy_over_the_free_reactants_at_298_K_kJ_mol": {"ωB97M-V": -168.2, "PW6B95-D3(BJ)": -171.2, "PBE0-D3(BJ)": -164.8, "r²SCAN-D4": -159.8, "range": "11.4 kJ/mol, 7% of their mean size", "signs": "agree"}, "entropy_at_298_K_J_mol_K": -139.6, "parting": ["Nb–F 3.91 Å, order 0.00", "Al–H 2.75 Å, order 0.00"], "forming": ["Nb–H 1.72 Å, order 0.98", "Al–F 1.65 Å, order 1.09"], "other_bonds_between_the_two": ["Nb–Al 2.90 Å, order 0.28", "Nb–H 1.87 Å, order 0.54", "F–Al 1.77 Å, order 0.66"], "charge_on_the_first_reactants_atoms_e": -0.17}, {"what": "the reactants' complex", "enthalpy_over_the_free_reactants_at_298_K_kJ_mol": {"ωB97M-V": -92.1, "PW6B95-D3(BJ)": -100.3, "PBE0-D3(BJ)": -101.6, "r²SCAN-D4": -109.2, "range": "17.1 kJ/mol, 17% of their mean size", "signs": "agree"}, "entropy_at_298_K_J_mol_K": -151.1, "parting": ["Nb–F 1.86 Å, order 0.99", "Al–H 1.72 Å, order 0.44"], "forming": ["Nb–H 1.92 Å, order 0.49", "Al–F 3.14 Å, order 0.00"], "other_bonds_between_the_two": ["Nb–Al 2.86 Å, order 0.41", "H–Al 1.71 Å, order 0.44"], "charge_on_the_first_reactants_atoms_e": 0.02}]}], "rates": {"no_saddle": "The methods enter only by the reaction's free energy, so their agreement says nothing of the rate's error.", "°C": [100, 200, 300, 400], "log10_rate_constant_cm3_per_molecule_and_s": {"ωB97M-V": [-9.4, -9.3, -9.3, -9.2], "PW6B95-D3(BJ)": [-9.4, -9.3, -9.3, -9.2], "PBE0-D3(BJ)": [-9.4, -9.3, -9.3, -9.2], "r²SCAN-D4": [-9.4, -9.3, -9.3, -9.3], "CCSD(T)": [-9.4, -9.3, -9.3, -9.2], "range": [0.0, 0.0, 0.0, 0.1]}, "ωB97M-V_log10_chance_per_collision": [0.0, 0.0, 0.0, 0.0], "ωB97M-V_limited_at_300_°C_by": "the reactants' meeting, so this is only a ceiling, and the need to line up can make the real rate far lower"}, "doubts": ["Some of these results are doubtful; see the notes after them."], "notes_on_the_results": {"doubts": ["At 100 °C and 1 bar a complex's free energy in ωB97M-V is 95 kJ/mol under both the free reactants' and the products'. So once collisions have cooled it the pair can be held there, and the products may come far more slowly than this rate, which counts only free reactants."]}, "run_times": ["search over shapes, conformers and spins, with the learned potential OrbMol-v2, 4 runs (4 to 6 atoms): 10 to 58 s each on 4 vCPUs (AMD EPYC, Intel Xeon).", "ωB97X-D3(BJ) relaxations and vibrations, and single points in four functionals, in PySCF, 3 runs (6 atoms): 174 to 255 s each on 8 vCPUs (AMD EPYC).", "ωB97X-D3(BJ) relaxations and vibrations, and single points in four functionals, in PySCF, 2 runs (4 atoms): 15 to 22 s each on 4 vCPUs (AMD EPYC).", "search for a reaction's path, with the learned potential OrbMol-v2 (10 atoms): 210 s on 16 vCPUs (AMD EPYC).", "ωB97X-D3(BJ) single points along a path, in PySCF (10 atoms): 178 s on 8 vCPUs (Intel Xeon).", "ωB97X-D3(BJ) relaxation of a complex, its vibrations, and single points in four functionals, in PySCF, 2 runs (10 atoms): 475 to 526 s each on 8 vCPUs (AMD EPYC).", "CCSD(T) in a triple-zeta basis, and MP2 in that and a quadruple-zeta one, in PySCF, 2 runs (6 atoms): 192 to 269 s each on 8 vCPUs (AMD EPYC).", "CCSD(T) in a triple-zeta basis, and MP2 in that and a quadruple-zeta one, in PySCF, 2 runs (4 atoms): 7 to 49 s each on 4 vCPUs (AMD EPYC).", "search for forms with the ligands in other places, with the learned potential OrbMol-v2 (6 atoms): 39 s on 4 vCPUs (AMD EPYC)."]}